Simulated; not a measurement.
{"series": "The size of an interstitial Ir in crystals with a gap, at the charge +3", "what_changes": "the host", "about": "These values are gathered from the members' own records, and the series may have further members that aren't given here. A pair of members is compared in the methods that have both. The methods disagree on it if two put it in opposite orders, each by more than any stated margin, and it's otherwise too close to tell if one is within that margin. Signs are counted likewise. A percentage is null where the mean size is within the margin. Agreement between methods doesn't show that they're right.", "quantities": [{"quantity": "the relaxation volume with the Fermi level tied to the conduction band's edge, in Å³", "methods_and_checks": ["Plane-wave PAW DFT, from supercells' stresses, with each method on its own lattice. Against measurements, and as a share of their mean size, HSE06 missed the volumes of 12 dopants in Si, Ge, GaAs and diamond by 20% on average, the pressure shifts of 16 levels in Si, Ge, GaAs and InP by 19%, and the traceless dipoles of 6 defects in Si and diamond by 26%, with every clear sign right. Most of those levels' shifts are largely the band's own. No other host was checked, and so no oxide or nitride."], "members": [{"member": "wurtzite GaN", "HSE06": 34.7, "DD-r²SCAN": 34.2, "r²SCAN": 34.8}, {"member": "α-Al2O3", "note": "The search met a lower arrangement of the same atoms, as another defect or with the host rebuilt, so this one is only metastable. At the charge +3 the added Ir has taken a site of Al, and the atom between the sites is the Al that it ousted."}]}]}